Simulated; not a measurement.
{"material": "P6/mmm SrAg₅(11-21) on P3₂21 SiO₂(10-10)", "family": "metals on semiconductors and insulators", "design": {"substrate": "SiO2", "film": "SrAg5", "fit": 1}, "method": "One abrupt interface between two stoichiometric slabs in vacuum, at 0 K, with the film strained to the substrate. Indices are on the axes of each space group's standard setting. Each crystal was relaxed beforehand in r²SCAN+rVV10 in VASP. The learned potential PET-MAD ranked its faces and endings, and with D3 chose the arrangement, and but for magnetic metals and some other magnets set the film's thinning and inner displacements and each slab's far face, which DFT holds as they are. r²SCAN+rVV10 in our DFT code (PAW, 480 eV, dipole correction) relaxed up to 6 Å on each side of the interface, and the same atoms of each slab alone, for up to three pairs of endings. The values are those of the pair whose joined cell has the lowest energy in that DFT, once their unlike far faces are allowed for. The joined cells have the same atoms, and what one far face costs more than another is taken from single points of the same method, on slabs as wide as one repeat of the ending, which have those far faces, as the potential relaxed them, under the same top. A pair whose interface has other shares of the elements can't be compared in that way. It is placed by its work of separation less the cost of its two cuts, which is the potential's with the bare slabs' gain in DFT taken off, against a pair that differs from it in nothing else, and where two do, against the one that puts it further forward. Band edges are those of the unstrained bulk crystals in HSE06, plus any spin–orbit shift, lined up by the atoms' potentials in each slab's middle, and followed to the interface along any field there.", "check_against_measurements": {"summary": "The barriers were compared with published measurements on 249 pairs, whatever face was measured and with a pair's two barriers related by its measured gap, and were 0.45 eV off for electrons and 0.53 for holes (root mean square), with the largest misses on wide gaps. Their differences between two substrates under one metal beat predicting none, though for electrons only narrowly without the gaps of over 5 eV, but those between two metals on one substrate didn't: they were 0.44 eV off against 0.38, though 70% of those measured at 0.2 eV or more had the right sign. The works were compared with those of 62 pairs, mostly from liquid drops on ceramics or glass and then raised by 28% (the median by which the solid metals' calculated surface energies exceed their liquids' measured surface tensions), and were 0.76 J/m² too high on average, most of all on nitrides, SiC and diamond, and their differences were worse than predicting none (1.04 against 0.54 J/m²). The dipole is unchecked. Where two metals' barriers were calculated to differ by 0.65 eV or more, the measured difference was typically a third of that, so a ranking of metals is the calculation's, and may not hold in real contacts. The 25 electron barriers that were calculated at 0.6 eV or less, with 1.5 eV or more for holes, were 0.5 eV too low on average. About a fifth of the library was added after this comparison: most of its magnets, ordered alloys and semimetals, every crystal of over 24 atoms, and those with Pr, Nd or a noble gas. Eleven electron barriers with those metals, seven of them Cr's, were then 0.77 eV off, or 0.43 without Cr on BN, which was 2.2 eV too low. Three more were stopped unfinished.", "properties": {"electron barrier": {"bar": "missed, with an error in a change of substrate of 0.63 eV, against a bar of 0.40 and 1.31 for predicting no change", "least_change_taken_as_resolved": "0.65 eV"}, "hole barrier": {"bar": "missed, with an error in a change of substrate of 0.80 eV, against a bar of 0.40 and 1.71 for predicting no change", "least_change_taken_as_resolved": "0.8 eV"}}, "failed": {"a barrier's change between two metals on one substrate": "an error of 0.44 eV, against a bar of 0.40 and 0.38 for predicting no change", "work of separation": "an error in a change of 1.04 J/m², against a bar of 0.45 and 0.54 for predicting no change"}}, "known_limit": "Against measurements of liquid metals on crystals with a gap, this method's works of separation did worse than predicting no change. They are those of ideal, clean faces, and can be many times the measured ones, above all on diamond, SiC and nitrides.", "warnings": ["Nothing tests how far the two crystals would react in time, or whether this interface could be grown. Other faces, endings or oxygen contents can give very different values."], "caution": "Some of these results are doubtful; see the notes after them.", "substrate": {"formula": "SiO2", "space_group": "P3_221", "lattice_lengths_A": [4.874, 4.874, 5.383], "face": "(10-10)", "cells_in_the_ending": 1, "outer_planes_before_relaxing": "O, Si at 0.6 Å, O at 1.1 Å, O at 1.7 Å", "on_the_relaxed_bare_face": "each element's outermost atom lies at a depth of 0.0 Å for O and 1.0 Å for Si", "hse06_gap_eV": 7.86, "r2scan_rvv10_gap_without_spin_orbit_coupling_eV": 6.59, "spin_orbit_coupling_included": false, "bare_ionisation_energy_eV": null, "bare_electron_affinity_eV": null}, "film": {"formula": "SrAg5", "space_group": "P6/mmm", "lattice_lengths_A": [5.697, 5.697, 4.548], "face": "(11-21)", "cells_in_the_ending": 1, "outer_planes_before_relaxing": "SrAg₄, Ag at 1.2 Å, SrAg₄ at 2.4 Å", "on_the_relaxed_bare_face": "each element's outermost atom lies at a depth of 0.0 Å for Ag and 0.1 Å for Sr", "note": "The lattice lengths are the unstrained crystal's, and the bare levels the strained film's.", "bare_work_function_eV": 3.61}, "fit": "1 cell of SrAg₅(11-21) on 2 of SiO₂(10-10), with [1-213] along [1-21-3], in 52.5 Å² and 120 atoms; the film is strained by +0.3% and −1.2% in the plane and +0.6% along its normal", "values": {"electron_barrier_eV": 3.01, "hole_barrier_eV": 4.86, "work_of_separation_J_per_m2": null, "shortest_distance_across_A": 2.3, "interface_dipole_eV": null}, "standard_errors": {}, "definitions": {"electron_barrier_eV": "The substrate's conduction edge less the Fermi level.", "hole_barrier_eV": "The Fermi level less the substrate's valence edge.", "work_of_separation_J_per_m2": "The energy to part the interface into two relaxed slabs, with the film still strained.", "shortest_distance_across_A": "The shortest distance between an atom of the substrate and one of the film.", "interface_dipole_eV": "How far joining raises the film's levels against the substrate's, from where a common vacuum level puts them."}, "search": ["SiO₂ ends, before relaxing and in one cell of its face, in O, Si at 0.6 Å, O at 1.1 Å, O at 1.7 Å", "SrAg₅ ends, before relaxing and in one cell of its face, in SrAg₄, Ag at 1.2 Å, SrAg₄ at 2.4 Å"], "other_endings": null, "bonding": "shortest distance across 2.30 Å (Ag–O, the film's atom first); contacts within 1.17 times their covalent radii and 0.7 Å of both atoms' shortest: Ag–O 5.7 per nm² at 2.30–2.41 Å, Sr–O 7.6 per nm² at 2.36–2.99 Å, Ag–Si 5.7 per nm² at 2.47–2.74 Å", "structure": {"cell_A": [[4.874, 5.383, 0.0], [-4.874, 5.383, 0.0], [0.0, 0.0, 46.08]], "symbols": "O O Si Si O O O Si O O O Si Si O O O Si O O O Si Si O O O Si O O O Si Si O O O Si O O O Si Si O O O Si O O O Si Si O O O Si O O O Si Si O O O Si O O O Si Si O O O Si O O O Si Si O O O Si O O O Si Si O O O Si O Ag Sr Ag Ag Ag Ag Ag Sr Ag Ag Ag Ag Ag Sr Ag Ag Ag Ag Ag Sr Ag Ag Ag Ag Ag Sr Ag Ag Ag Ag", "substrate_atoms": 90, "positions_from_the_learned_potential_A": [[0.98, 3.95, 7.03], [-2.12, 6.14, 7.27], [-1.04, 6.97, 8.04], [-3.41, 5.16, 7.82], [0.41, 6.41, 8.13], [-1.32, 8.18, 8.98], [1.97, 4.86, 9.39], [2.64, 3.59, 10.08], [1.63, 2.47, 10.66], [3.57, 4.16, 11.27], [-0.34, 6.56, 11.79], [1.13, 1.8, 12.04], [-1.31, 5.38, 12.34], [-2.78, 5.99, 12.56], [1.11, 2.98, 13.13], [4.11, 4.78, 13.73], [0.17, 3.59, 14.3], [-0.76, 7.78, 14.87], [1.11, 4.19, 15.46], [-2.78, 6.57, 16.03], [-1.31, 7.18, 16.26], [-3.74, 5.38, 16.56], [-0.35, 5.99, 16.78], [-1.33, 8.37, 17.35], [1.67, 4.78, 17.95], [2.61, 3.59, 18.52], [1.67, 2.4, 19.09], [3.54, 4.19, 19.69], [-0.35, 6.57, 20.25], [1.13, 1.79, 20.48], [-1.31, 5.38, 20.78], [-2.78, 5.99, 21.01], [1.11, 2.98, 21.57], [4.11, 4.79, 22.18], [0.24, 3.66, 22.75], [-0.78, 7.68, 23.15], [1.3, 4.27, 23.81], [-2.75, 6.43, 24.31], [-1.3, 7.08, 24.54], [-3.78, 5.37, 24.96], [-0.28, 5.96, 25.15], [-1.37, 8.32, 25.56], [1.89, 4.92, 26.32], [2.53, 3.4, 26.79], [1.28, 2.44, 26.97], [0.98, 9.33, 7.03], [2.75, 6.14, 7.27], [-1.04, 1.58, 8.04], [1.47, 5.16, 7.82], [0.41, 1.03, 8.13], [-1.32, 2.8, 8.98], [-2.9, 4.86, 9.39], [-2.24, 3.59, 10.08], [1.63, 7.85, 10.66], [-1.3, 4.16, 11.27], [-0.34, 1.18, 11.79], [1.13, 7.18, 12.04], [3.57, 5.38, 12.34], [2.09, 5.99, 12.56], [1.11, 8.37, 13.13], [-0.76, 4.78, 13.73], [0.17, 8.97, 14.3], [-0.76, 2.4, 14.87], [-3.77, 4.19, 15.46], [2.09, 6.57, 16.03], [-1.31, 1.79, 16.26], [1.13, 5.38, 16.56], [-0.35, 0.6, 16.78], [-1.33, 2.98, 17.35], [-3.2, 4.78, 17.95], [-2.26, 3.59, 18.52], [1.67, 7.78, 19.09], [-1.33, 4.19, 19.69], [-0.35, 1.19, 20.25], [1.13, 7.18, 20.48], [3.57, 5.38, 20.78], [2.09, 5.99, 21.01], [1.11, 8.37, 21.57], [-0.74, 4.8, 22.18], [0.13, 8.94, 22.71], [-0.7, 2.66, 23.62], [0.98, 9.49, 23.97], [2.13, 6.68, 24.39], [-1.32, 1.88, 24.86], [1.24, 5.44, 24.9], [-0.35, 0.65, 25.26], [-1.65, 2.71, 26.24], [-3.2, 4.84, 26.38], [-2.11, 3.98, 27.23], [-2.95, 3.29, 28.46], [2.36, 7.72, 39.05], [-2.51, 5.55, 38.08], [3.95, 5.66, 38.12], [0.78, 5.66, 38.12], [-0.07, 2.96, 38.1], [-0.08, 8.34, 38.1], [2.37, 3.67, 36.94], [2.37, 7.15, 35.72], [-0.9, 7.12, 35.7], [0.76, 1.74, 35.7], [-0.1, 9.83, 35.7], [-0.05, 4.45, 35.71], [-2.51, 5.16, 34.51], [2.37, 3.22, 33.31], [-0.88, 3.22, 33.31], [0.74, 8.61, 33.31], [-0.07, 5.92, 33.31], [-0.07, 0.53, 33.31], [2.37, 6.67, 32.13], [-2.52, 4.42, 30.65], [4.0, 4.75, 30.9], [0.77, 4.72, 30.97], [-0.04, 2.0, 30.91], [-0.15, 7.35, 30.9], [2.34, 2.75, 29.81], [2.34, 6.32, 28.34], [-1.09, 6.19, 28.4], [0.69, 0.84, 28.5], [-0.36, 8.97, 28.37], [0.06, 3.73, 28.51]], "relaxed_positions_A": [[0.98, 3.95, 7.03], [-2.12, 6.14, 7.27], [-1.04, 6.97, 8.04], [-3.41, 5.16, 7.82], [0.41, 6.41, 8.13], [-1.32, 8.18, 8.98], [1.97, 4.86, 9.39], [2.64, 3.59, 10.08], [1.63, 2.47, 10.66], [3.57, 4.16, 11.27], [-0.34, 6.56, 11.79], [1.13, 1.8, 12.04], [-1.31, 5.38, 12.34], [-2.78, 5.99, 12.56], [1.11, 2.98, 13.13], [4.11, 4.78, 13.73], [0.17, 3.59, 14.3], [-0.76, 7.78, 14.87], [1.11, 4.19, 15.46], [-2.78, 6.57, 16.03], [-1.31, 7.18, 16.26], [-3.74, 5.38, 16.56], [-0.35, 5.99, 16.78], [-1.33, 8.37, 17.35], [1.67, 4.78, 17.95], [2.61, 3.59, 18.52], [1.67, 2.4, 19.09], [3.54, 4.19, 19.69], [-0.35, 6.57, 20.25], [1.13, 1.79, 20.48], [-1.31, 5.38, 20.78], [-2.78, 5.99, 21.01], [1.11, 2.98, 21.57], [4.12, 4.78, 22.17], [0.24, 3.65, 22.76], [-0.8, 7.67, 23.12], [1.29, 4.28, 23.81], [-2.76, 6.4, 24.27], [-1.33, 7.08, 24.52], [-3.76, 5.35, 24.97], [-0.28, 5.97, 25.12], [-1.43, 8.33, 25.53], [1.86, 4.91, 26.33], [2.56, 3.4, 26.83], [1.32, 2.43, 27.09], [0.98, 9.33, 7.03], [2.75, 6.14, 7.27], [-1.04, 1.58, 8.04], [1.47, 5.16, 7.82], [0.41, 1.03, 8.13], [-1.32, 2.8, 8.98], [-2.9, 4.86, 9.39], [-2.24, 3.59, 10.08], [1.63, 7.85, 10.66], [-1.3, 4.16, 11.27], [-0.34, 1.18, 11.79], [1.13, 7.18, 12.04], [3.57, 5.38, 12.34], [2.09, 5.99, 12.56], [1.11, 8.37, 13.13], [-0.76, 4.78, 13.73], [0.17, 8.97, 14.3], [-0.76, 2.4, 14.87], [-3.77, 4.19, 15.46], [2.09, 6.57, 16.03], [-1.31, 1.79, 16.26], [1.13, 5.38, 16.56], [-0.35, 0.6, 16.78], [-1.33, 2.98, 17.35], [-3.2, 4.78, 17.95], [-2.26, 3.59, 18.52], [1.67, 7.78, 19.09], [-1.33, 4.19, 19.69], [-0.35, 1.19, 20.25], [1.13, 7.18, 20.48], [3.57, 5.38, 20.78], [2.09, 5.99, 21.01], [1.11, 8.37, 21.57], [-0.74, 4.79, 22.17], [0.13, 8.93, 22.72], [-0.69, 2.64, 23.6], [0.97, 9.46, 23.98], [2.14, 6.67, 24.4], [-1.3, 1.87, 24.87], [1.24, 5.45, 24.91], [-0.33, 0.63, 25.26], [-1.61, 2.72, 26.23], [-3.14, 4.84, 26.36], [-2.07, 3.97, 27.25], [-2.95, 3.27, 28.44], [2.3, 7.78, 39.14], [-2.57, 5.61, 38.18], [3.88, 5.72, 38.21], [0.72, 5.72, 38.21], [-0.13, 3.02, 38.2], [-0.14, 8.4, 38.2], [2.3, 3.73, 37.04], [2.31, 7.21, 35.82], [-0.97, 7.18, 35.79], [0.7, 1.8, 35.79], [-0.16, 9.89, 35.8], [-0.11, 4.51, 35.8], [-2.57, 5.22, 34.61], [2.3, 3.28, 33.41], [-0.95, 3.28, 33.41], [0.68, 8.67, 33.41], [-0.13, 5.98, 33.41], [-0.13, 0.59, 33.41], [2.31, 6.71, 32.19], [-2.56, 4.38, 30.66], [4.04, 4.85, 30.94], [0.68, 4.79, 31.06], [-0.12, 2.1, 31.0], [-0.18, 7.42, 30.99], [2.3, 2.8, 29.95], [2.24, 6.31, 28.39], [-1.15, 6.23, 28.5], [0.63, 0.87, 28.62], [-0.45, 9.03, 28.44], [0.05, 3.77, 28.6]], "largest_force_eV_per_A": 0.032}, "notes_on_the_results": {"warnings": ["The joined cell has rearranged, moving an atom of O in SiO₂ by 1.3 Å, and another search could end elsewhere.", "The pairs of endings don't all have the same shares of the elements at their interfaces. Between those that differ, the true order depends on the elements' chemical potentials, which the ranking leaves out.", "The comparison with measurements ranked the pairs of endings by their works of separation less the learned potential's costs of cutting their faces, and wasn't repeated with this ranking."], "why_null": "Values of bare_ionisation_energy_eV, bare_electron_affinity_eV, work_of_separation_J_per_m2, interface_dipole_eV and other_endings that aren't known to be sound are left out."}, "run_times": ["structure search with the learned potential PET-MAD and D3 (120 atoms): 695 s on 16 vCPUs (AMD EPYC).", "r²SCAN+rVV10 potentials and edges of a bulk crystal in our DFT code (9 atoms): 8 s on 16 vCPUs (AMD EPYC).", "HSE06 band edges of a bulk crystal in our DFT code (9 atoms): 16 s on 16 vCPUs (AMD EPYC).", "r²SCAN+rVV10 relaxation of a slab in our DFT code, 7 runs (30 to 120 atoms): 29 to 260 s each on 16 vCPUs (AMD EPYC, Intel Xeon).", "r²SCAN+rVV10 single point of a slab in our DFT code, 7 runs (30 to 120 atoms): 71 to 393 s each on 16 vCPUs (AMD EPYC, Intel Xeon).", "r²SCAN+rVV10 single points of two or three slabs that differ in their far faces, for the ranking, in our DFT code (45 to 54 atoms): 67 s on 16 vCPUs (Intel Xeon).", "HSE06 band edges of SiO₂, at listed points and over the zone, in our DFT code (9 atoms): 8 s on 16 vCPUs (AMD EPYC)."]}